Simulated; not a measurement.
{"formula": "Fr2LiPd3F12", "space_group": "R-3m", "property": "a calculation that gave no result", "of": {"calculation": "magnetocrystalline anisotropy", "settings": {"functional": "r2SCAN", "self-consistent": false}}, "method": {"name": "magnetocrystalline anisotropy, for the crystal as relaxed in r²SCAN", "program": "dft"}, "notes": ["The remaining notes are on the crystal's structure and ground state.", "Nearly all the compounds of Fr from which the hull is built are copies of like elements' compounds, so a missing competing phase is likelier than usual.", "r²SCAN can choose the wrong magnetic order, or give one to a crystal that really has none."], "caution": "The crystal's structure or ground state is in some doubt; see the notes after the results.", "structure": {"cell": {"a": 7.652, "c": 17.572}, "sites": [["Fr", "6c", 0, 0, 0.3687], ["Li", "3a", 0, 0, 0], ["Pd", "9d", 0.5, 0, 0.5], ["F", "18h", 0.131, 0.869, 0.194], ["F", "18h", 0.1291, 0.8709, 0.9388]], "relaxed_in": "r²SCAN", "starting_structure": "a guess, made by putting other elements into another crystal's structure, with its cell estimated from like compounds, by learned potentials and a fit to DFT's volumes"}, "ground_state": {"method": "r²SCAN", "program": "dft", "energy_above_hull_meV_per_atom": 13, "magnetic_order": "ferrimagnetic", "kind_of_order_is_decided_in_this_method": false}, "notes_on_the_results": {"notes": ["The anisotropy is not settled, since second variation couldn't be solved, and self-consistent runs alone aren't made for an order of so low a symmetry. The finest k-mesh has 48 points, with a smearing of 0.05 eV.", "The remaining notes are on the crystal's structure and ground state.", "The magnetic order is undecided, since the lowest states are too close to rank with confidence.", "The gap depends on the order: in r²SCAN and on the same k-points, another state, with opposed spins and no net moment, has a gap that is 0.15 eV wider.", "In its magnetic order, a distortion strains the crystal by up to 1.4% and shifts atoms by up to 0.06 Å, which is averaged out in the structure that is given.", "Without a U, the gap in r²SCAN of a compound with moments on an open d shell can be several times too narrow."]}, "run_times": {"this_calculation": ["r²SCAN single point with force-theorem magnetic anisotropy, stopped by an error (18 atoms, 48 k-points, spin-polarised): 38 s on 16 vCPUs (Intel Xeon).", "r²SCAN single point (18 atoms, 48 k-points, spin-polarised): 1.9 min on 4 vCPUs (Intel Xeon).", "pymatgen, Ewald sums of magnetic dipoles: 1 s on 4 vCPUs (AMD EPYC).", "Together these used 18 vCPU-minutes."]}}